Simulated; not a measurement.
{"material": "amorphous Al₇₂Si₂₀La₈ oxide", "family": "silicate, aluminate and oxynitride glasses", "design": {"Al": 72, "Mg": 0, "Sr": 0, "La": 8, "Y": 0, "Sc": 0, "Ta": 0, "Ti": 0, "nitrogen": 0}, "nominal_atomic_percent": {"Al": 27.69, "Si": 7.69, "La": 3.08, "O": 61.54}, "method": "One small cell of this glass, which a learned potential quenched from the melt. r²SCAN in the DFT code relaxed the atoms without spin, in a cell whose volume the potential had set, and HSE06 was run on the result. A gap lies between a cell's highest filled and lowest empty levels at Γ, so tail and defect states count. The formation energy is from the elements' crystals and O₂ and N₂ molecules, with no correction. The quench is many orders of magnitude faster than any real melt's, and the glass has no hydrogen or pores, so a deposited film may be denser or lighter. This composition may crystallise or unmix when it is really melted.", "check_against_measurements": "None of these values has been checked against measurements.", "atoms_in_the_cell": {"Al": 22, "La": 2, "O": 48, "Si": 6}, "shows_crystalline_order": false, "formation_energy_ev_per_atom": -3.133, "r2scan_gap_ev": 4.428, "hse06_gap_ev": 5.664, "relaxation": {"converged": true, "steps": 8, "energy_change_ev": -0.071, "largest_force_left_ev_per_angstrom": 0.045}, "structure_from_the_learned_potential": {"cubic_cell_side_angstrom": 9.898, "positions_angstrom": {"Al": [[3.746, 8.918, 7.156], [9.894, 7.378, 6.666], [1.332, 5.339, 0.699], [8.624, 6.841, 1.02], [4.907, 2.799, 4.273], [6.576, 3.947, 1.83], [8.119, 9.246, 2.22], [4.109, 5.169, 2.272], [6.493, 1.39, 0.141], [1.805, 1.503, 7.934], [3.151, 0.505, 4.957], [8.04, 1.47, 4.943], [0.661, 2.636, 5.194], [2.276, 3.172, 3.013], [8.269, 4.559, 6.216], [9.056, 9.433, 8.844], [0.518, 4.375, 7.809], [4.367, 7.196, 4.596], [9.415, 4.951, 3.074], [4.597, 3.426, 9.197], [5.962, 0.967, 2.792], [8.355, 4.215, 9.662]], "La": [[6.453, 7.099, 8.065], [2.034, 8.383, 1.851]], "O": [[2.455, 4.572, 1.705], [0.711, 3.816, 3.689], [1.564, 7.716, 7.397], [4.887, 4.724, 8.081], [3.046, 9.699, 0.33], [4.875, 1.533, 1.129], [9.791, 8.133, 5.121], [2.308, 1.813, 1.877], [4.991, 4.28, 0.862], [1.093, 2.865, 6.97], [6.818, 0.188, 1.385], [2.28, 2.104, 4.603], [6.323, 2.723, 3.136], [3.047, 2.307, 9.213], [2.131, 5.171, 8.026], [5.576, 1.977, 8.522], [7.76, 5.97, 9.661], [9.783, 9.327, 2.777], [1.959, 9.439, 4.055], [7.5, 0.493, 8.752], [7.639, 7.464, 2.396], [4.627, 1.036, 4.017], [8.905, 8.536, 0.508], [5.128, 3.285, 5.885], [9.77, 0.93, 5.017], [7.475, 0.387, 3.662], [4.222, 5.853, 5.725], [8.537, 3.91, 7.897], [7.239, 2.948, 0.407], [6.119, 7.41, 4.521], [3.856, 3.879, 3.472], [8.701, 3.114, 5.254], [8.254, 5.652, 4.233], [2.876, 0.564, 6.844], [0.53, 0.556, 8.624], [0.262, 4.363, 9.65], [9.721, 5.606, 6.572], [3.67, 6.83, 2.959], [8.65, 8.123, 7.688], [0.232, 6.232, 1.877], [6.934, 1.194, 6.206], [2.036, 6.81, 0.019], [5.984, 5.422, 2.794], [8.287, 4.553, 1.796], [5.43, 9.381, 7.605], [6.698, 5.352, 6.428], [3.87, 8.661, 5.426], [3.919, 7.424, 8.146]], "Si": [[6.985, 6.477, 3.573], [6.33, 0.826, 7.597], [5.128, 4.767, 6.47], [3.28, 1.339, 0.702], [2.453, 6.711, 8.316], [0.368, 9.418, 4.325]]}}, "structure_relaxed_by_dft": {"cubic_cell_side_angstrom": 9.898, "positions_angstrom": {"Al": [[3.763, 8.935, 7.161], [9.886, 7.373, 6.642], [1.329, 5.369, 0.686], [8.568, 6.772, 1.04], [4.879, 2.797, 4.252], [6.564, 3.977, 1.841], [8.125, 9.216, 2.211], [4.1, 5.196, 2.287], [6.502, 1.403, 0.163], [1.798, 1.504, 7.936], [3.149, 0.494, 4.95], [8.075, 1.437, 4.975], [0.679, 2.633, 5.183], [2.274, 3.185, 2.988], [8.268, 4.523, 6.215], [9.066, 9.409, 8.854], [0.518, 4.367, 7.807], [4.37, 7.186, 4.615], [9.418, 4.976, 3.069], [4.595, 3.413, 9.225], [6.008, 0.98, 2.833], [8.341, 4.215, 9.613]], "La": [[6.464, 7.08, 7.974], [2.008, 8.412, 1.817]], "O": [[2.461, 4.592, 1.679], [0.708, 3.821, 3.671], [1.552, 7.713, 7.364], [4.881, 4.689, 8.08], [3.1, 9.701, 0.344], [4.878, 1.621, 1.094], [9.772, 8.129, 5.097], [2.313, 1.813, 1.873], [5.002, 4.33, 0.865], [1.089, 2.857, 6.964], [6.791, 0.184, 1.413], [2.293, 2.107, 4.588], [6.325, 2.734, 3.147], [3.041, 2.309, 9.214], [2.122, 5.177, 8.014], [5.603, 1.983, 8.53], [7.746, 5.976, 9.588], [9.784, 9.343, 2.764], [1.968, 9.418, 4.049], [7.516, 0.501, 8.788], [7.622, 7.45, 2.425], [4.626, 1.029, 3.991], [8.872, 8.501, 0.521], [5.079, 3.243, 5.878], [9.803, 0.909, 5.04], [7.495, 0.373, 3.684], [4.228, 5.845, 5.747], [8.545, 3.852, 7.876], [7.255, 2.965, 0.443], [6.134, 7.4, 4.578], [3.839, 3.894, 3.469], [8.715, 3.093, 5.238], [8.259, 5.64, 4.25], [2.873, 0.565, 6.845], [0.547, 0.535, 8.655], [0.243, 4.401, 9.638], [9.696, 5.599, 6.588], [3.675, 6.854, 2.974], [8.643, 8.131, 7.671], [0.241, 6.246, 1.881], [6.967, 1.191, 6.236], [2.013, 6.844, 9.888], [5.968, 5.413, 2.861], [8.251, 4.684, 1.773], [5.448, 9.386, 7.615], [6.684, 5.286, 6.407], [3.888, 8.667, 5.433], [3.909, 7.439, 8.144]], "Si": [[6.981, 6.466, 3.616], [6.359, 0.829, 7.623], [5.109, 4.718, 6.471], [3.293, 1.352, 0.702], [2.439, 6.723, 8.288], [0.378, 9.407, 4.311]]}}, "run_times": ["a learned potential's quench at 7 K/ps in LAMMPS, 4 melts to a run, 4 runs (398 to 400 atoms): 3,447 to 4,974 s each on 4 vCPUs (AMD EPYC).", "a learned potential's quench of 6 small cells in LAMMPS (78 atoms): 244 s on 4 vCPUs (AMD EPYC).", "r²SCAN relaxation, 6 runs (78 atoms): 23 to 62 s each on 16 vCPUs (AMD EPYC, Intel Xeon).", "r²SCAN single point, 6 runs (78 atoms): 6 to 15 s each on 16 vCPUs (AMD EPYC, Intel Xeon).", "HSE06 single point, 6 runs (78 atoms): 13 to 35 s each on 16 vCPUs (Intel Xeon)."]}